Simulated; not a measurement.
{"material": "P-1 Te₃SeO₈(001) on P-4m2 AlInAs₂(100) [zincblende (110)]", "family": "junctions of semiconductors and insulators", "design": {"substrate": "AlInAs2", "film": "Te3SeO8", "fit": 1}, "method": "One abrupt interface between two stoichiometric slabs in vacuum, at 0 K, with the film strained to the substrate. Indices are on the axes of each space group's standard setting. Each crystal was relaxed beforehand in r²SCAN+rVV10 in VASP. The learned potential PET-MAD ranked its faces and endings, and with D3 chose the arrangement, and but for magnetic metals and some other magnets set the film's thinning and inner displacements and each slab's far face, which DFT holds as they are. r²SCAN+rVV10 in our DFT code (PAW, 480 eV, dipole correction) relaxed up to 6 Å on each side of the interface, and the same atoms of each slab alone, for up to three pairs of endings. The values are those of the pair with the highest work of separation less the cost of its two cuts, which is the potential's less what the bare slabs gain in DFT. Band edges are those of the unstrained bulk crystals in HSE06, plus any spin–orbit shift from r²SCAN in VASP, lined up by the atoms' potentials in each slab's middle, and followed to the interface along any field there.", "check_against_measurements": {"summary": "The valence offsets were compared with published measurements on 103 pairs, whatever face was measured, and the conduction offsets on 40, many of them derived from measured gaps. They were 0.91 and 0.93 eV off (root mean square). Half of the valence offsets were within 0.38 eV, but 19 missed by over 1 eV, and the worst by 3.9 eV. Sorted afterwards, those with a face that is said to be made neutral by a partly filled plane, or with a warning of a field, did no better than predicting no change, and those with a gap of over 6 eV were about 1.2 eV off. The work and the dipole are unchecked. About a fifth of the library was added after this comparison: most of its magnets, ordered alloys and semimetals, every crystal of over 24 atoms, and those with Pr, Nd or a noble gas.", "properties": {"valence offset": {"bar": "missed, with a mean error in a change of 0.92 eV, against a bar of 0.35 and 1.76 for predicting no change", "least_change_taken_as_resolved": "0.95 eV"}, "conduction offset": {"bar": "missed, with a mean error in a change of 0.70 eV, against a bar of 0.35 and 1.42 for predicting no change", "least_change_taken_as_resolved": "0.95 eV"}}}, "warnings": ["Under this face, AlInAs₂'s ordered cell has planes with unlike shares of In and Al, where a random alloy's are alike. So its bare levels and the values belong to this ordering and ending, and needn't be the alloy's.", "AlInAs₂ is a small ordered cell, which stands for a crystal whose mixed atoms are usually disordered. Its gap and band edges may differ from a random one's by a few tenths of an eV.", "Nothing tests how far the two crystals would react in time, or whether this interface could be grown. Other faces, endings or oxygen contents can give very different values."], "caution": "Some of these results are doubtful; see the notes after them.", "substrate": {"formula": "AlInAs2", "space_group": "P-4m2", "lattice_lengths_A": [4.14, 4.14, 5.898], "face": "(100)", "cells_in_the_ending": 1, "outer_planes_before_relaxing": "AlAs, InAs at 2.1 Å", "on_the_relaxed_bare_face": "each element's outermost atom lies at a depth of 0.0 Å for As, 0.8 Å for Al and 2.2 Å for In", "hse06_gap_eV": 1.4, "r2scan_rvv10_gap_without_spin_orbit_coupling_eV": 1.22, "spin_orbit_coupling_included": true, "bare_ionisation_energy_eV": 5.44, "bare_electron_affinity_eV": 4.05}, "film": {"formula": "Te3SeO8", "space_group": "P-1", "lattice_lengths_A": [4.82, 6.884, 11.48], "face": "(001)", "cells_in_the_ending": 1, "outer_planes_before_relaxing": "SeO, O at 0.8 Å, TeO₂ at 1.5 Å, TeO₂ at 2.8 Å", "on_the_relaxed_bare_face": "each element's outermost atom lies at a depth of 0.0 Å for O, 0.2 Å for Se and 1.3 Å for Te", "note": "The lattice lengths are the unstrained crystal's, and the bare levels the strained film's.", "hse06_gap_eV": 3.92, "r2scan_rvv10_gap_without_spin_orbit_coupling_eV": 3.23, "spin_orbit_coupling_included": true, "bare_ionisation_energy_eV": 6.78, "bare_electron_affinity_eV": 2.86}, "fit": "3 cells of Te₃SeO₈(001) on 4 of AlInAs₂(100), with [1-10] along [011], in 97.7 Å² and 240 atoms; the film is strained by +4.9% and −0.3% in the plane and −0.7% along its normal", "values": {"valence_offset_eV": -1.84, "conduction_offset_eV": 0.68, "work_of_separation_J_per_m2": 0.54, "shortest_distance_across_A": 1.78, "interface_dipole_eV": -0.5, "alignment": "straddling (type I), with the lower conduction edge in AlInAs₂ and the higher valence edge in AlInAs₂"}, "standard_errors": {}, "definitions": {"valence_offset_eV": "The film's valence edge less the substrate's.", "conduction_offset_eV": "The film's conduction edge less the substrate's.", "work_of_separation_J_per_m2": "The energy to part the interface into two relaxed slabs, with the film still strained.", "shortest_distance_across_A": "The shortest distance between an atom of the substrate and one of the film.", "interface_dipole_eV": "How far joining raises the film's levels against the substrate's, from where a common vacuum level puts them."}, "search": ["the learned potential PET-MAD, with D3's dispersion, relaxed 32 placings of 2 pairs of endings, and has a work of separation of 0.51 J/m² for this one", "AlInAs₂ ends, before relaxing and in one cell of its face, in AlAs, InAs at 2.1 Å", "Te₃SeO₈ ends, before relaxing and in one cell of its face, in SeO, O at 0.8 Å, TeO₂ at 1.5 Å, TeO₂ at 2.8 Å", "AlInAs₂'s indices are on its ordered cell's axes, and its (100) is the (110) face of its parent zincblende"], "other_endings": ["in the same DFT with AlInAs₂ ending in InAs, AlAs at 2.1 Å, which ranks 0.37 J/m² behind: valence offset −2.28 eV, conduction offset +0.24 eV, dipole −0.83 eV and work of separation 0.18 J/m², with a bare ionisation energy of 5.33 eV for AlInAs₂ and O–In nearest across (its joined cell's furthest atom, of O, moved 0.69 Å)"], "bonding": "shortest distance across 1.78 Å (O–Al, the film's atom first); contacts within 1.17 times their covalent radii and 0.7 Å of both atoms' shortest: O–Al 2.0 per nm² at 1.78–1.79 Å, Se–As 1.0 per nm² at 2.50 Å", "structure": {"cell_A": [[4.14, 5.898, 0.0], [-12.419, 5.898, 0.0], [0.0, 0.0, 60.48]], "symbols": "In As Al As In As Al As In As Al As In As Al As In As Al As In As Al As In As Al As In As Al As In As Al As In As Al As In As Al As In As Al As In As Al As In As Al As In As Al As In As Al As In As Al As In As Al As In As Al As In As Al As In As Al As In As Al As In As Al As In As Al As O Se O Te O O Te O O Te O O O O Te O O Te O O Te O Se O O Se O Te O O Te O O Te O O O O Te O O Te O O Te O Se O O Se O Te O O Te O O Te O O O O Te O O Te O O Te O Se O O Se O Te O O Te O O Te O O O O Te O O Te O O Te O Se O O Se O Te O O Te O O Te O O O O Te O O Te O O Te O Se O O Se O Te O O Te O O Te O O O O Te O O Te O O Te O Se O", "substrate_atoms": 96, "positions_from_the_learned_potential_A": [[-8.28, 5.46, 8.03], [-6.21, 9.97, 7.37], [-6.21, 8.85, 9.55], [-8.28, 7.5, 9.62], [-8.28, 5.88, 11.71], [-6.21, 10.16, 11.67], [-6.21, 8.85, 13.76], [-8.28, 7.5, 13.76], [-8.28, 5.9, 15.83], [-6.21, 10.2, 15.83], [-6.21, 8.85, 17.9], [-8.28, 7.5, 17.9], [-8.28, 5.9, 19.97], [-6.21, 10.2, 19.97], [-6.21, 8.85, 22.04], [-8.28, 7.5, 22.04], [-8.28, 5.9, 24.11], [-6.21, 10.2, 24.11], [-6.18, 8.84, 26.15], [-8.25, 7.49, 26.21], [-8.24, 5.97, 28.38], [-6.2, 10.28, 28.18], [-6.02, 8.58, 29.87], [-8.34, 7.89, 30.35], [-4.14, 5.46, 8.03], [-6.21, 4.08, 7.37], [-2.07, 8.85, 9.55], [-4.14, 7.5, 9.62], [-4.14, 5.88, 11.71], [-6.21, 4.27, 11.67], [-6.21, 2.95, 13.76], [-4.14, 7.5, 13.76], [-4.14, 5.9, 15.83], [-6.21, 4.3, 15.83], [-6.21, 2.95, 17.9], [-4.14, 7.5, 17.9], [-4.14, 5.9, 19.97], [-6.21, 4.3, 19.97], [-6.21, 2.95, 22.04], [-4.14, 7.5, 22.04], [-4.14, 5.9, 24.11], [-6.21, 4.3, 24.11], [-2.1, 8.86, 26.19], [-4.14, 7.46, 26.22], [-4.17, 5.87, 28.35], [-6.24, 4.26, 28.28], [-1.98, 8.55, 30.17], [-4.15, 7.28, 30.56], [-8.28, 11.36, 8.03], [2.07, 4.08, 7.37], [-10.35, 8.85, 9.55], [0.0, 1.6, 9.62], [-8.28, 11.78, 11.71], [2.07, 4.27, 11.67], [2.07, 2.95, 13.76], [0.0, 1.6, 13.76], [0.0, 0.0, 15.83], [2.07, 4.3, 15.83], [2.07, 2.95, 17.9], [0.0, 1.6, 17.9], [0.0, 0.0, 19.97], [2.07, 4.3, 19.97], [2.07, 2.95, 22.04], [0.0, 1.6, 22.04], [0.0, 0.0, 24.11], [2.07, 4.3, 24.11], [-10.35, 8.82, 26.16], [-0.0, 1.58, 26.18], [-0.03, 0.07, 28.34], [2.07, 4.32, 28.14], [1.78, 3.09, 30.23], [0.0, 1.42, 30.56], [-0.0, 5.46, 8.03], [-2.07, 4.08, 7.37], [-2.07, 2.95, 9.55], [0.0, 7.5, 9.62], [0.0, 5.88, 11.71], [-2.07, 4.27, 11.67], [-2.07, 2.95, 13.76], [-0.0, 7.5, 13.76], [0.0, 5.9, 15.83], [-2.07, 4.3, 15.83], [-2.07, 2.95, 17.9], [-0.0, 7.5, 17.9], [0.0, 5.9, 19.97], [-2.07, 4.3, 19.97], [-2.07, 2.95, 22.04], [-0.0, 7.5, 22.04], [0.0, 5.9, 24.11], [-2.07, 4.3, 24.11], [-2.08, 2.93, 26.14], [-0.03, 7.51, 26.16], [0.01, 5.91, 28.23], [-2.06, 4.3, 28.18], [-2.04, 2.46, 29.78], [0.08, 7.25, 30.44], [-2.2, 7.98, 53.11], [-0.54, 7.62, 52.86], [-4.01, 3.21, 52.35], [-1.16, 3.99, 51.79], [-1.05, 2.1, 51.76], [-0.57, 6.69, 51.44], [2.49, 6.42, 50.55], [-2.69, 8.26, 50.36], [-2.54, 4.14, 50.27], [-1.53, 7.16, 49.2], [-4.46, 2.74, 49.17], [-1.39, 1.73, 48.95], [-2.67, 7.77, 47.77], [0.39, 6.81, 47.54], [-2.51, 2.36, 47.53], [-1.48, 5.36, 46.39], [-1.41, 1.27, 46.33], [-2.37, 8.93, 46.17], [-3.6, 2.8, 45.25], [-2.88, 7.36, 44.97], [-0.15, 1.53, 44.92], [0.09, 6.2, 44.34], [-3.56, 1.87, 43.82], [-1.85, 1.7, 43.57], [-11.8, 6.6, 42.03], [-3.2, 8.37, 41.79], [0.06, 6.01, 41.28], [-1.08, 0.83, 40.68], [-3.84, 2.87, 40.64], [-0.4, 3.52, 40.36], [-0.23, 7.2, 39.44], [0.17, 1.11, 39.27], [1.62, 6.82, 39.22], [-1.48, 3.95, 38.08], [-0.24, 5.4, 38.08], [-4.07, 2.45, 37.84], [0.19, 0.66, 36.65], [-2.24, 7.53, 36.4], [-5.16, 3.12, 36.41], [-1.42, 2.13, 35.41], [-4.02, 2.05, 35.19], [0.51, 1.87, 35.07], [0.76, 5.51, 33.77], [-2.83, 4.26, 33.83], [-2.61, 2.39, 33.91], [-0.21, 3.05, 33.37], [-2.75, 8.78, 33.07], [-5.93, 3.44, 31.76], [0.56, 4.05, 53.11], [2.22, 3.69, 52.86], [2.89, 5.18, 52.35], [-10.82, 5.96, 51.79], [-6.57, 9.96, 51.76], [-10.23, 8.65, 51.44], [-7.17, 8.39, 50.55], [0.07, 4.32, 50.36], [-12.2, 6.11, 50.27], [1.23, 3.23, 49.2], [2.44, 4.71, 49.17], [-6.9, 9.59, 48.95], [0.09, 3.84, 47.77], [-9.27, 8.78, 47.54], [-8.03, 10.22, 47.53], [-11.14, 7.32, 46.39], [-6.93, 9.13, 46.33], [0.39, 5.0, 46.17], [3.3, 4.76, 45.25], [-0.12, 3.43, 44.97], [-5.67, 9.4, 44.92], [-9.57, 8.16, 44.34], [-9.08, 9.73, 43.82], [-7.37, 9.56, 43.57], [-4.9, 8.56, 42.03], [-0.44, 4.44, 41.79], [-9.6, 7.98, 41.28], [-6.6, 8.7, 40.68], [3.06, 4.83, 40.64], [-10.06, 5.48, 40.36], [-9.89, 9.17, 39.44], [-5.35, 8.97, 39.27], [-8.03, 8.78, 39.22], [-11.14, 5.91, 38.08], [-9.9, 7.36, 38.08], [2.83, 4.42, 37.84], [-5.37, 8.45, 36.66], [0.43, 3.56, 36.43], [1.72, 4.99, 36.38], [-7.18, 9.75, 35.5], [2.72, 3.94, 35.14], [-5.29, 9.65, 34.98], [-8.91, 7.61, 33.71], [-0.21, 0.31, 33.98], [-8.15, 10.24, 33.83], [-6.17, 10.63, 33.45], [0.21, 4.57, 32.53], [1.69, 4.07, 31.73], [-9.1, 6.02, 53.11], [-7.44, 5.65, 52.86], [-6.77, 7.15, 52.35], [-3.92, 7.92, 51.79], [-3.81, 6.03, 51.76], [-7.47, 4.72, 51.44], [-4.41, 4.46, 50.55], [-9.58, 6.29, 50.36], [-5.3, 8.07, 50.27], [-8.43, 5.2, 49.2], [-7.22, 6.68, 49.17], [-4.14, 5.66, 48.95], [-9.57, 5.81, 47.77], [-6.51, 4.84, 47.54], [-5.27, 6.29, 47.53], [-4.24, 9.29, 46.39], [-4.17, 5.2, 46.33], [-9.27, 6.96, 46.17], [-6.36, 6.73, 45.25], [-9.78, 5.39, 44.97], [-2.91, 5.46, 44.92], [-6.81, 4.23, 44.34], [-6.32, 5.8, 43.82], [-4.61, 5.63, 43.57], [-2.14, 4.63, 42.03], [-10.1, 6.41, 41.79], [-6.84, 4.05, 41.28], [-3.84, 4.76, 40.68], [-6.6, 6.8, 40.64], [-3.16, 7.45, 40.36], [-7.13, 5.23, 39.44], [-2.59, 5.04, 39.27], [-5.27, 4.85, 39.22], [-4.24, 7.88, 38.08], [-7.14, 3.43, 38.08], [-6.83, 6.38, 37.84], [-2.59, 4.6, 36.65], [-9.29, 5.54, 36.36], [-7.99, 6.96, 36.42], [-4.12, 6.18, 35.26], [-6.82, 5.89, 35.28], [-2.25, 5.86, 35.1], [-6.01, 3.69, 34.29], [-5.82, 8.02, 33.82], [-5.61, 6.13, 33.79], [-2.24, 7.16, 33.3], [-8.86, 6.58, 32.39], [-7.37, 5.74, 32.58]], "relaxed_positions_A": [[-8.28, 5.46, 8.03], [-6.21, 9.97, 7.37], [-6.21, 8.85, 9.55], [-8.28, 7.5, 9.62], [-8.28, 5.88, 11.71], [-6.21, 10.16, 11.67], [-6.21, 8.85, 13.76], [-8.28, 7.5, 13.76], [-8.28, 5.9, 15.83], [-6.21, 10.2, 15.83], [-6.21, 8.85, 17.9], [-8.28, 7.5, 17.9], [-8.28, 5.9, 19.97], [-6.21, 10.2, 19.97], [-6.21, 8.85, 22.04], [-8.28, 7.5, 22.04], [-8.28, 5.9, 24.11], [-6.21, 10.2, 24.11], [-6.17, 8.85, 26.16], [-8.24, 7.5, 26.22], [-8.22, 5.98, 28.38], [-6.18, 10.31, 28.2], [-5.97, 8.61, 29.9], [-8.3, 7.91, 30.34], [-4.14, 5.46, 8.03], [-6.21, 4.08, 7.37], [-2.07, 8.85, 9.55], [-4.14, 7.5, 9.62], [-4.14, 5.88, 11.71], [-6.21, 4.27, 11.67], [-6.21, 2.95, 13.76], [-4.14, 7.5, 13.76], [-4.14, 5.9, 15.83], [-6.21, 4.3, 15.83], [-6.21, 2.95, 17.9], [-4.14, 7.5, 17.9], [-4.14, 5.9, 19.97], [-6.21, 4.3, 19.97], [-6.21, 2.95, 22.04], [-4.14, 7.5, 22.04], [-4.14, 5.9, 24.11], [-6.21, 4.3, 24.11], [-2.09, 8.86, 26.19], [-4.13, 7.46, 26.22], [-4.16, 5.87, 28.35], [-6.23, 4.27, 28.29], [-1.96, 8.54, 30.17], [-4.12, 7.27, 30.57], [-8.28, 11.36, 8.03], [2.07, 4.08, 7.37], [-10.35, 8.85, 9.55], [0.0, 1.6, 9.62], [-8.28, 11.78, 11.71], [2.07, 4.27, 11.67], [2.07, 2.95, 13.76], [0.0, 1.6, 13.76], [0.0, 0.0, 15.83], [2.07, 4.3, 15.83], [2.07, 2.95, 17.9], [0.0, 1.6, 17.9], [0.0, 0.0, 19.97], [2.07, 4.3, 19.97], [2.07, 2.95, 22.04], [0.0, 1.6, 22.04], [0.0, 0.0, 24.11], [2.07, 4.3, 24.11], [-10.34, 8.82, 26.15], [0.0, 1.58, 26.19], [-0.03, 0.07, 28.36], [2.08, 4.31, 28.16], [1.79, 3.07, 30.25], [-0.0, 1.41, 30.6], [-0.0, 5.46, 8.03], [-2.07, 4.08, 7.37], [-2.07, 2.95, 9.55], [0.0, 7.5, 9.62], [0.0, 5.88, 11.71], [-2.07, 4.27, 11.67], [-2.07, 2.95, 13.76], [0.0, 7.5, 13.76], [0.0, 5.9, 15.83], [-2.07, 4.3, 15.83], [-2.07, 2.95, 17.9], [0.0, 7.5, 17.9], [0.0, 5.9, 19.97], [-2.07, 4.3, 19.97], [-2.07, 2.95, 22.04], [0.0, 7.5, 22.04], [0.0, 5.9, 24.11], [-2.07, 4.3, 24.11], [-2.07, 2.94, 26.15], [-0.02, 7.51, 26.17], [0.04, 5.9, 28.23], [-2.05, 4.31, 28.2], [-2.03, 2.46, 29.79], [0.1, 7.23, 30.47], [-2.23, 7.97, 53.1], [-0.57, 7.61, 52.84], [-4.04, 3.2, 52.34], [-1.19, 3.98, 51.78], [-1.08, 2.09, 51.75], [-0.6, 6.68, 51.43], [2.46, 6.41, 50.54], [-2.71, 8.25, 50.34], [-2.57, 4.13, 50.26], [-1.56, 7.15, 49.19], [-4.48, 2.73, 49.16], [-1.41, 1.72, 48.94], [-2.7, 7.76, 47.75], [0.36, 6.8, 47.52], [-2.54, 2.35, 47.52], [-1.5, 5.34, 46.38], [-1.44, 1.26, 46.32], [-2.4, 8.92, 46.16], [-3.63, 2.79, 45.23], [-2.91, 7.35, 44.95], [-0.18, 1.52, 44.91], [0.06, 6.19, 44.32], [-3.59, 1.86, 43.81], [-1.88, 1.69, 43.56], [-11.83, 6.59, 42.02], [-3.23, 8.36, 41.78], [0.03, 6.0, 41.27], [-1.11, 0.82, 40.67], [-3.87, 2.86, 40.63], [-0.43, 3.51, 40.35], [-0.26, 7.19, 39.43], [0.14, 1.1, 39.26], [1.6, 6.81, 39.2], [-1.51, 3.93, 38.07], [-0.27, 5.39, 38.07], [-4.1, 2.44, 37.83], [0.19, 0.63, 36.62], [-2.25, 7.51, 36.39], [-5.19, 3.1, 36.4], [-1.43, 2.13, 35.39], [-4.03, 2.04, 35.21], [0.48, 1.85, 35.05], [0.79, 5.52, 33.77], [-2.86, 4.23, 33.84], [-2.66, 2.37, 33.92], [-0.2, 3.07, 33.37], [-2.74, 8.76, 33.07], [-5.91, 3.42, 31.77], [0.53, 4.04, 53.1], [2.19, 3.67, 52.84], [2.86, 5.17, 52.34], [-10.85, 5.95, 51.78], [-6.6, 9.95, 51.75], [-10.26, 8.64, 51.43], [-7.2, 8.38, 50.54], [0.05, 4.31, 50.34], [-12.23, 6.09, 50.26], [1.2, 3.22, 49.19], [2.42, 4.7, 49.16], [-6.93, 9.58, 48.94], [0.06, 3.83, 47.75], [-9.3, 8.77, 47.52], [-8.06, 10.21, 47.52], [-11.16, 7.31, 46.38], [-6.96, 9.12, 46.32], [0.36, 4.99, 46.16], [3.27, 4.75, 45.23], [-0.15, 3.42, 44.95], [-5.7, 9.38, 44.91], [-9.6, 8.15, 44.32], [-9.1, 9.72, 43.81], [-7.4, 9.55, 43.56], [-4.93, 8.55, 42.02], [-0.47, 4.43, 41.78], [-9.63, 7.97, 41.27], [-6.63, 8.68, 40.67], [3.03, 4.82, 40.63], [-10.09, 5.47, 40.35], [-9.92, 9.15, 39.43], [-5.38, 8.96, 39.26], [-8.06, 8.77, 39.2], [-11.17, 5.9, 38.07], [-9.93, 7.35, 38.07], [2.8, 4.41, 37.83], [-5.37, 8.43, 36.64], [0.43, 3.53, 36.43], [1.7, 4.96, 36.37], [-7.19, 9.72, 35.5], [2.72, 3.94, 35.15], [-5.31, 9.63, 34.97], [-8.96, 7.59, 33.69], [-0.24, 0.3, 33.98], [-8.17, 10.23, 33.85], [-6.19, 10.63, 33.48], [0.23, 4.57, 32.53], [1.71, 4.08, 31.73], [-9.13, 6.01, 53.1], [-7.47, 5.64, 52.84], [-6.8, 7.14, 52.34], [-3.95, 7.91, 51.78], [-3.84, 6.02, 51.75], [-7.5, 4.71, 51.43], [-4.44, 4.45, 50.54], [-9.61, 6.28, 50.34], [-5.33, 8.06, 50.26], [-8.46, 5.19, 49.19], [-7.24, 6.66, 49.16], [-4.17, 5.65, 48.94], [-9.6, 5.8, 47.75], [-6.54, 4.83, 47.52], [-5.3, 6.28, 47.52], [-4.26, 9.28, 46.38], [-4.2, 5.19, 46.32], [-9.3, 6.95, 46.16], [-6.39, 6.72, 45.23], [-9.81, 5.38, 44.95], [-2.94, 5.45, 44.91], [-6.84, 4.22, 44.32], [-6.35, 5.79, 43.81], [-4.64, 5.62, 43.56], [-2.17, 4.62, 42.02], [-10.13, 6.4, 41.78], [-6.87, 4.03, 41.27], [-3.87, 4.75, 40.67], [-6.63, 6.79, 40.63], [-3.19, 7.44, 40.35], [-7.16, 5.22, 39.43], [-2.62, 5.03, 39.26], [-5.3, 4.84, 39.2], [-4.27, 7.87, 38.07], [-7.17, 3.42, 38.07], [-6.86, 6.37, 37.83], [-2.61, 4.59, 36.64], [-9.29, 5.5, 36.36], [-8.02, 6.93, 36.41], [-4.13, 6.18, 35.21], [-6.82, 5.89, 35.29], [-2.27, 5.84, 35.09], [-6.02, 3.67, 34.29], [-5.84, 8.0, 33.81], [-5.64, 6.11, 33.79], [-2.21, 7.15, 33.3], [-8.88, 6.57, 32.38], [-7.43, 5.69, 32.62]], "largest_force_eV_per_A": 0.043}, "notes_on_the_results": {"warnings": ["The joined cell has rearranged, moving an atom of O in Te₃SeO₈ by 1.8 Å, and another search could end elsewhere."]}, "run_times": ["structure search with the learned potential PET-MAD and D3 (240 atoms): 807 s on 16 vCPUs (AMD EPYC).", "r²SCAN+rVV10 potentials and edges of a bulk crystal in our DFT code, 2 runs (4 to 24 atoms): 4 to 10 s each on 16 vCPUs (AMD EPYC).", "HSE06 band edges of a bulk crystal in our DFT code, 2 runs (4 to 24 atoms): 7 to 25 s each on 16 vCPUs (AMD EPYC).", "r²SCAN+rVV10 relaxation of a slab in our DFT code, 5 runs (96 to 240 atoms): 45 to 1,271 s each on 16 vCPUs (AMD EPYC).", "r²SCAN+rVV10 single point of a slab in our DFT code, 5 runs (96 to 240 atoms): 90 to 575 s each on 16 vCPUs (AMD EPYC, Intel Xeon)."]}